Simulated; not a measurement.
{"subject": "Diffusion of the Al vacancy along the (211) twin boundary of CuAl2 (θ phase)", "series": ["Vacancies, alone or with a guest, diffusing along the (211) twin boundary of CuAl2 (θ phase), in which the moving element changes", "Diffusion of the Al vacancy along grain boundaries of CuAl2 (θ phase), in which the boundary changes"], "method": "Plane-wave PAW r²SCAN, at a cutoff of 450 eV, with no spin–orbit coupling, zero-point energy, tunnelling or entropy. The periodic cell has 144 sites and one defect, 8.4 Å from its images. Its size is fixed, as are the atoms at its second boundary, 14.1 Å away. The perfect crystal's cell has 96 sites, and meshes that are about as dense. A learned potential proposed the defect's forms and the hops between them, some of several atoms at once, within about 4.5 Å of the boundary. An optimiser of ours then relaxed on r²SCAN's forces the forms that might be lowest, and the forms and saddles of the lowest routes, aiming at 0.03 eV/Å, on 5 k-points and with a Gaussian smearing of 0.25 eV. Those runs had no spin. Each relaxed hop was traced from end to end, in steps that move no atom by more than about 1 Å, so a short one may have no points but its ends and its top. No frequencies were calculated. Each energy is a single point on 27 k-points, with a search for lower electronic states, extrapolated from a smearing of 0.15 eV. There the program solves a few k-points and interpolates to the rest, and the search's trials take a coarser mesh. The other methods are such single points on r²SCAN's deciding structures, on 27 k-points, scaled to their own volume of CuAl2: PBEsol (360 eV, lengths × 1.0011) and RPBE (360 eV, lengths × 1.0199). Lengths, charges and moments are r²SCAN's. A route is a chain of hops that carries the defect on without end, at least partly along the named direction, and its migration barrier is its highest point over that defect's lowest form. Either element could hop into the vacancy, making antisites near it (up to three in the search's starts), so the defect is any such group that lacks one Al atom, and it travels whole. Routes that need a second vacancy are left out. The clean boundary has the crystal's composition, and a strongly bound defect may mean that a real one doesn't. Each migration barrier counts from the lowest state in its own cell, so where the boundary binds the mover it can have a higher one than the crystal and still carry more.", "known_errors": "In random cases without a gap, a second search, twice as hard and on another potential, changed the easiest direction's value by 0.03 eV on average (2% of the mean value), and by over 0.1 eV in 4 of 32, and the other direction's by 0.02 eV on average (1% of the mean value), and by over 0.1 eV in 3 of 32. In tests, mostly of metals' grain boundaries, a new search in a cell of about twice the area changed the easiest direction's value by 0.15 eV on average (8% of the mean value), and by over 0.1 eV in 7 of 12, and the other direction's by 0.13 eV on average (6% of the mean value), and by over 0.1 eV in 3 of 11. One ordered boundary or interface at 0 K isn't a real one, which is more disordered and has many routes. ", "lab_check": "Too few measurements could be compared to pass or fail our migration barriers in conducting compounds. The mean error of r²SCAN was 1.56 eV for 3 loosely measured activation energies of guests in films of TiN (205% of their size, with all of ours too high). Such measurements disagree widely, and a film may have open gaps between its grains.", "clean_boundary": {"method": "r²SCAN", "crystal": "θ phase", "disorientation_deg": 68.16, "energy_J_m2": 0.283, "excess_volume_A": -0.0, "work_of_separation_J_m2": 2.2, "roomiest_hole_radius_A": 2.11, "roomiest_hole_radius_in_the_bulk_A": 1.85, "repeat_in_coincidence_cells": 1, "found_by": "A search of 873 trials on interatomic potentials, ranked by the learned PET-MAD, varied the grains' slide, the boundary's number of atoms and its repeat, at the crystal's composition. r²SCAN relaxed the lowest candidates, and this is the lowest of those that ended soundly, or the simplest that ties with it."}, "in_the_perfect_crystal": [{"defect": "the Al vacancy", "searched": {"PET-MAD": {"starts": 163, "forms": 129, "paths": 31}, "r²SCAN": {"forms": 8, "paths": 2}}, "forms": [{"form": "A", "emptiest_Al_site_before_it_was_emptied": {"neighbours_A": {"Cu": [2.56, 2.56, 2.56, 2.56], "Al": [2.7, 2.85, 2.85, 3.07, 3.07, 3.07, 3.07, 3.19, 3.19, 3.19, 3.19]}, "next_atom_beyond_those_A": 4.24, "Voronoi_volume_A3": 15.6}, "nearest_atom_to_that_site_now_A": 2.59, "over_the_lowest_form_eV": {"r²SCAN": 0.0}}, {"form": "B", "antisites": ["Cu on Al, 2.6 Å from the empty site"], "element_of_the_empty_site": "Cu", "emptiest_Cu_site_before_it_was_emptied": {"neighbours_A": {"Cu": [2.4, 2.4], "Al": [2.56, 2.56, 2.56, 2.56, 2.56, 2.56, 2.56, 2.56]}, "next_atom_beyond_those_A": 4.24, "Voronoi_volume_A3": 12.1}, "nearest_atom_to_that_site_now_A": 2.32, "over_the_lowest_form_eV": {"r²SCAN": 0.28}}, {"form": "C", "antisites": ["Cu on Al, 4.2 Å from the empty site"], "element_of_the_empty_site": "Cu", "emptiest_Cu_site_before_it_was_emptied": {"neighbours_A": {"Cu": [2.4, 2.4], "Al": [2.56, 2.56, 2.56, 2.56, 2.56, 2.56, 2.56, 2.56]}, "next_atom_beyond_those_A": 4.24, "Voronoi_volume_A3": 12.1}, "nearest_atom_to_that_site_now_A": 2.32, "over_the_lowest_form_eV": {"r²SCAN": 0.32}}, {"form": "D", "antisites": ["Cu on Al, 4.2 Å from the empty site"], "element_of_the_empty_site": "Cu", "emptiest_Cu_site_before_it_was_emptied": {"neighbours_A": {"Cu": [2.4, 2.4], "Al": [2.56, 2.56, 2.56, 2.56, 2.56, 2.56, 2.56, 2.56]}, "next_atom_beyond_those_A": 4.24, "Voronoi_volume_A3": 12.1}, "nearest_atom_to_that_site_now_A": 2.34, "over_the_lowest_form_eV": {"r²SCAN": 0.35}}, {"form": "E", "antisites": ["Al on Cu, 2.6 Å from the empty site", "Cu on Al, 3.2 Å from the empty site"], "element_of_the_empty_site": "Al", "emptiest_Al_site_before_it_was_emptied": {"neighbours_A": {"Cu": [2.56, 2.56, 2.56, 2.56], "Al": [2.7, 2.85, 2.85, 3.07, 3.07, 3.07, 3.07, 3.19, 3.19, 3.19, 3.19]}, "next_atom_beyond_those_A": 4.24, "Voronoi_volume_A3": 15.6}, "nearest_atom_to_that_site_now_A": 2.21, "over_the_lowest_form_eV": {"r²SCAN": 0.8}}, {"form": "F", "antisites": ["Al on Cu, 2.6 Å from the empty site", "Cu on Al, 3.2 Å from the empty site"], "element_of_the_empty_site": "Al", "emptiest_Al_site_before_it_was_emptied": {"neighbours_A": {"Cu": [2.56, 2.56, 2.56, 2.56], "Al": [2.7, 2.85, 2.85, 3.07, 3.07, 3.07, 3.07, 3.19, 3.19, 3.19, 3.19]}, "next_atom_beyond_those_A": 4.24, "Voronoi_volume_A3": 15.6}, "nearest_atom_to_that_site_now_A": 2.32, "over_the_lowest_form_eV": {"r²SCAN": 0.86}}, {"form": "G", "antisites": ["Al on Cu, 2.4 Å from the empty site", "Cu on Al, 2.6 Å from the empty site", "Cu on Al, 2.6 Å from the empty site"], "element_of_the_empty_site": "Cu", "emptiest_Cu_site_before_it_was_emptied": {"neighbours_A": {"Cu": [2.4, 2.4], "Al": [2.56, 2.56, 2.56, 2.56, 2.56, 2.56, 2.56, 2.56]}, "next_atom_beyond_those_A": 4.24, "Voronoi_volume_A3": 12.1}, "nearest_atom_to_that_site_now_A": 1.82, "over_the_lowest_form_eV": {"r²SCAN": 0.96}}], "main_hops": [{"hop": 1, "between_forms": ["A", "A"], "atoms_that_move_A": [["Al", 2.63]], "Al_at_the_top": {"neighbours_A": {"Al": [2.8, 2.8, 2.8, 2.8, 2.93, 2.93], "Cu": [3.2, 3.2, 3.2, 3.21, 3.21, 3.21, 3.21, 3.21]}, "next_atom_beyond_those_A": 3.71, "Voronoi_volume_A3": 19.8, "Bader_charge_e": 0.47}, "top_over_its_two_ends_eV": {"r²SCAN": [0.51, 0.51]}, "top_over_the_lowest_form_eV": {"r²SCAN": 0.51}}, {"hop": 2, "between_forms": ["A", "A"], "atoms_that_move_A": [["Al", 2.64]], "Al_at_the_top": {"neighbours_A": {"Cu": [2.33, 2.33]}, "next_atom_beyond_those_A": 2.78, "Voronoi_volume_A3": 19.0, "Bader_charge_e": 1.24}, "top_over_its_two_ends_eV": {"r²SCAN": [0.56, 0.56]}, "top_over_the_lowest_form_eV": {"r²SCAN": 0.56}}], "lowest_route_in_any_direction": {"hops_in_a_repeat": 2, "repeat_A": 4.87, "highest_hop": 2, "migration_barrier_eV": {"r²SCAN": 0.56, "PBEsol": 0.52, "RPBE": 0.51}}}], "at_the_boundary": [{"defect": "the Al vacancy", "searched": {"PET-MAD": {"starts": 798, "forms": 270, "paths": 1012}, "r²SCAN": {"forms": 17, "paths": 10, "further_tops_looked_at": 1}}, "forms": [{"form": "A", "antisites": ["Cu on Al, 2.8 Å from the empty site"], "atoms_between_sites": ["Al", "Cu"], "element_of_the_empty_site": "Cu", "emptiest_Cu_site_before_it_was_emptied": {"height_A": 0.71, "neighbours_A": {"Cu": [2.38, 2.42, 2.47], "Al": [2.54, 2.55, 2.56, 2.57, 2.64, 2.67, 2.78]}, "next_atom_beyond_those_A": 3.09, "Voronoi_volume_A3": 12.7}, "nearest_atom_to_that_site_now_A": 1.44, "host_atoms_well_off_their_sites": 1, "over_the_lowest_form_eV": {"r²SCAN": 0.0}}, {"form": "B", "antisites": ["Cu on Al, 2.7 Å from the empty site"], "element_of_the_empty_site": "Cu", "emptiest_Cu_site_before_it_was_emptied": {"height_A": 0.71, "neighbours_A": {"Cu": [2.38, 2.42, 2.47], "Al": [2.54, 2.55, 2.56, 2.57, 2.64, 2.67, 2.78]}, "next_atom_beyond_those_A": 3.09, "Voronoi_volume_A3": 12.7}, "nearest_atom_to_that_site_now_A": 2.21, "over_the_lowest_form_eV": {"r²SCAN": 0.01}}, {"form": "C", "emptiest_Al_site_before_it_was_emptied": {"height_A": 1.49, "neighbours_A": {"Cu": [2.57, 2.61, 2.64, 2.71], "Al": [2.64, 2.74, 2.86, 2.93, 2.98, 2.99, 3.0, 3.11, 3.2, 3.2]}, "next_atom_beyond_those_A": 3.93, "Voronoi_volume_A3": 15.4}, "nearest_atom_to_that_site_now_A": 2.37, "over_the_lowest_form_eV": {"r²SCAN": 0.04}}, {"form": "D", "antisites": ["Cu on Al, 2.5 Å from the empty site"], "element_of_the_empty_site": "Cu", "emptiest_Cu_site_before_it_was_emptied": {"height_A": 1.74, "neighbours_A": {"Cu": [2.42, 2.47, 2.56], "Al": [2.46, 2.49, 2.49, 2.51, 2.52, 2.52, 2.63]}, "next_atom_beyond_those_A": 3.93, "Voronoi_volume_A3": 11.9}, "nearest_atom_to_that_site_now_A": 2.22, "over_the_lowest_form_eV": {"r²SCAN": 0.05}}, {"form": "E", "emptiest_Al_site_before_it_was_emptied": {"height_A": 1.32, "neighbours_A": {"Cu": [2.46, 2.49, 2.55, 2.56], "Al": [2.63, 2.86, 2.87, 3.06, 3.06, 3.07, 3.09]}, "next_atom_beyond_those_A": 3.13, "Voronoi_volume_A3": 15.5}, "nearest_atom_to_that_site_now_A": 2.31, "over_the_lowest_form_eV": {"r²SCAN": 0.08}}, {"form": "F", "antisites": ["Cu on Al, 5.0 Å from the empty site"], "element_of_the_empty_site": "Cu", "emptiest_Cu_site_before_it_was_emptied": {"height_A": 1.74, "neighbours_A": {"Cu": [2.42, 2.47, 2.56], "Al": [2.46, 2.49, 2.49, 2.51, 2.52, 2.52, 2.63]}, "next_atom_beyond_those_A": 3.93, "Voronoi_volume_A3": 11.9}, "nearest_atom_to_that_site_now_A": 2.18, "over_the_lowest_form_eV": {"r²SCAN": 0.09}}, {"form": "G", "emptiest_Al_site_before_it_was_emptied": {"height_A": 0.72, "neighbours_A": {"Cu": [2.45, 2.52, 2.67, 2.71], "Al": [2.63, 2.74, 2.75, 2.83, 3.05, 3.06, 3.08, 3.2, 3.22]}, "next_atom_beyond_those_A": 3.81, "Voronoi_volume_A3": 15.4}, "nearest_atom_to_that_site_now_A": 2.24, "over_the_lowest_form_eV": {"r²SCAN": 0.09}}, {"form": "H", "atoms_between_sites": ["Al", "Cu", "Cu"], "element_of_the_empty_site": "Cu", "emptiest_Cu_site_before_it_was_emptied": {"height_A": 1.74, "neighbours_A": {"Cu": [2.42, 2.47, 2.56], "Al": [2.46, 2.49, 2.49, 2.51, 2.52, 2.52, 2.63]}, "next_atom_beyond_those_A": 3.93, "Voronoi_volume_A3": 11.9}, "nearest_atom_to_that_site_now_A": 1.34, "host_atoms_well_off_their_sites": 1, "over_the_lowest_form_eV": {"r²SCAN": 0.12}}, {"form": "I", "emptiest_Al_site_before_it_was_emptied": {"height_A": 1.07, "neighbours_A": {"Cu": [2.48, 2.51, 2.53, 2.63, 2.78], "Al": [2.74, 2.84, 2.9, 3.04, 3.05, 3.06, 3.08]}, "next_atom_beyond_those_A": 3.14, "Voronoi_volume_A3": 15.3}, "nearest_atom_to_that_site_now_A": 2.43, "over_the_lowest_form_eV": {"r²SCAN": 0.15}}], "main_hops": [{"hop": 1, "between_forms": ["C", "I"], "atoms_that_move_A": [["Al", 2.07]], "Al_at_the_top": {"height_A": 0.39, "neighbours_A": {"Cu": [2.48, 2.49, 2.57, 2.61, 2.78], "Al": [2.78, 2.81]}, "next_atom_beyond_those_A": 3.18, "Voronoi_volume_A3": 18.5, "Bader_charge_e": 1.18}, "top_over_its_two_ends_eV": {"r²SCAN": [0.29, 0.18]}, "top_over_the_lowest_form_eV": {"r²SCAN": 0.33}}, {"hop": 2, "between_forms": ["G", "I"], "atoms_that_move_A": [["Al", 2.69]], "Al_at_the_top": {"height_A": 0.44, "neighbours_A": {"Cu": [2.39, 2.4, 2.45, 2.47], "Al": [2.63, 2.88, 2.9, 2.9, 3.11]}, "next_atom_beyond_those_A": 3.55, "Voronoi_volume_A3": 17.3, "Bader_charge_e": 1.14}, "top_over_its_two_ends_eV": {"r²SCAN": [0.29, 0.24]}, "top_over_the_lowest_form_eV": {"r²SCAN": 0.39}}, {"hop": 3, "between_forms": ["E", "G"], "atoms_that_move_A": [["Al", 2.0]], "Al_at_the_top": {"height_A": 0.2, "neighbours_A": {"Cu": [2.49, 2.51, 2.89], "Al": [2.65, 2.75, 2.81]}, "next_atom_beyond_those_A": 3.33, "Voronoi_volume_A3": 19.5}, "top_over_its_two_ends_eV": {"r²SCAN": [0.41, 0.4]}, "top_over_the_lowest_form_eV": {"r²SCAN": 0.5}}, {"hop": 4, "between_forms": ["C", "E"], "atoms_that_move_A": [["Al", 2.83]], "Al_at_the_top": {"height_A": 1.54, "neighbours_A": {"Cu": [2.37, 2.4], "Al": [2.64, 2.66, 2.7]}, "next_atom_beyond_those_A": 3.1, "Voronoi_volume_A3": 18.3, "Bader_charge_e": 0.65}, "top_over_its_two_ends_eV": {"r²SCAN": [0.64, 0.59]}, "top_over_the_lowest_form_eV": {"r²SCAN": 0.68}}], "lowest_route_along_[01-1]": {"hops_in_a_repeat": 4, "repeat_A": {"[01-1]": 0.85, "normal to [01-1]": 4.8}, "highest_hop": 4, "migration_barrier_eV": {"r²SCAN": 0.68, "PBEsol": 0.7, "RPBE": 0.65}}, "lowest_route_along_the_normal_to_[01-1]": {"hops_in_a_repeat": 4, "repeat_A": {"[01-1]": 0.85, "normal to [01-1]": 4.8}, "highest_hop": 4, "migration_barrier_eV": {"r²SCAN": 0.68, "PBEsol": 0.7, "RPBE": 0.65}}}], "result": {"in the perfect crystal": {"migration_barrier_eV": {"r²SCAN": 0.56, "PBEsol": 0.52, "RPBE": 0.51}}, "along [01-1]": {"migration_barrier_eV": {"r²SCAN": 0.68, "PBEsol": 0.7, "RPBE": 0.65}}, "along the normal to [01-1]": {"migration_barrier_eV": {"r²SCAN": 0.68, "PBEsol": 0.7, "RPBE": 0.65}}, "segregation_energy_eV_negative_if_bound": {"r²SCAN": -0.56, "PBEsol": -0.64, "RPBE": -0.59}, "easiest_top_over_the_lowest_state_in_the_perfect_crystal_eV": {"r²SCAN": 0.12, "PBEsol": 0.06, "RPBE": 0.06}, "easiest_direction_less_the_perfect_crystal_eV": {"r²SCAN": 0.12, "PBEsol": 0.18, "RPBE": 0.13}, "agreement": "The methods agree on the sign. In r²SCAN, PBEsol and RPBE the migration barrier is higher along the boundary. They span 0.06 eV, or 33% of the largest.", "with_the_segregation_energy_counted": {"about": "That difference plus the segregation energy is the change in the activation energy of the flux that this defect carries, while it's dilute and in equilibrium with the perfect crystal. A strongly bound one soon fills its sites, and then gains less. Another defect may carry more.", "easiest_direction_less_the_perfect_crystal_eV": {"r²SCAN": -0.44, "PBEsol": -0.46, "RPBE": -0.46}, "agreement": "The methods agree on the sign. In r²SCAN, PBEsol and RPBE that flux has a lower activation energy along the boundary. They span 0.02 eV, or 4% of the largest."}, "log10_rates": {"about": "The common logarithm of (kT/h) exp(−E/kT), per second, with that migration barrier as E. The prefactor is assumed, and entropies and correlation are left out, so it may be off by a few powers of ten. It's for a defect that is already there.", "at_100_C": {"easiest direction": {"r²SCAN": 3.7, "PBEsol": 3.4, "RPBE": 4.1, "spread": 0.7}, "perfect crystal": {"r²SCAN": 5.3, "PBEsol": 5.9, "RPBE": 6.0, "spread": 0.7}}, "at_400_C": {"easiest direction": {"r²SCAN": 8.1, "PBEsol": 7.9, "RPBE": 8.3, "spread": 0.4}, "perfect crystal": {"r²SCAN": 9.0, "PBEsol": 9.3, "RPBE": 9.3, "spread": 0.3}}}}, "structures": {"of": "the Al vacancy, at the boundary, relaxed in r²SCAN", "cell_A": [[6.8402, -4.8015, 0.0], [1.689, 9.603, 0.0], [0.0, 0.0, 28.1067]], "boundary_at_z_A": 14.05, "symbols": "Cu Cu Cu Cu Cu Cu Cu Cu Al Al Al Al Al Al Al Al Al Al Al Al Al Al Al Al Cu Cu Cu Cu Cu Cu Cu Cu Cu Cu Cu Cu Cu Cu Cu Cu Cu Cu Cu Cu Cu Cu Cu Cu Cu Cu Cu Cu Cu Cu Cu Cu Cu Cu Cu Cu Cu Cu Cu Cu Al Al Al Al Al Al Al Al Al Al Al Al Al Al Al Al Al Al Al Al Al Al Al Al Al Al Al Al Al Al Al Al Al Al Al Al Al Al Al Al Al Al Al Al Al Al Al Al Al Al Al Al Al Al Al Al Al Al Al Al Al Al Al Al Al Al Al Al Al Al Al Al Al Al Al Al Al Al Al", "lowest_form_A": [[1.46, 2.08, 0.71], [7.63, 3.55, 1.82], [1.59, 2.34, 26.37], [3.09, 0.71, 27.65], [2.31, 6.88, 0.71], [8.48, 8.35, 1.82], [2.43, 7.14, 26.37], [3.93, 5.51, 27.65], [5.3, 4.05, 1.02], [6.82, 1.18, 1.32], [2.38, 4.43, 1.5], [3.8, 1.88, 1.7], [5.43, 0.67, 26.75], [0.71, 0.08, 27.03], [3.82, 3.08, 27.09], [7.02, 2.82, 27.39], [6.14, 8.85, 1.02], [7.67, 5.98, 1.32], [3.22, 9.23, 1.5], [4.64, 6.68, 1.7], [6.27, 5.47, 26.75], [1.55, 4.88, 27.03], [4.67, 7.88, 27.09], [7.87, 7.62, 27.39], [5.33, 0.3, 3.07], [3.81, 1.77, 4.26], [2.3, 3.23, 5.43], [8.49, 4.74, 6.59], [6.15, 1.38, 7.78], [4.64, 2.86, 8.93], [3.16, 4.32, 10.12], [0.76, 1.05, 11.42], [6.98, 2.52, 12.26], [5.5, 4.12, 13.57], [7.01, 2.58, 14.7], [0.77, 1.23, 15.6], [3.18, 4.43, 17.04], [4.7, 3.0, 18.27], [6.23, 1.53, 19.4], [0.03, 0.07, 20.59], [2.38, 3.41, 21.74], [3.9, 1.94, 22.93], [5.39, 0.52, 24.15], [7.74, 3.88, 25.3], [6.17, 5.1, 3.07], [4.65, 6.58, 4.26], [3.14, 8.04, 5.44], [9.34, 9.52, 6.61], [7.01, 6.21, 7.78], [5.5, 7.68, 8.94], [3.99, 9.16, 10.15], [1.66, 5.8, 11.23], [9.02, 9.75, 13.33], [6.43, 8.79, 13.62], [2.27, 1.95, 13.2], [1.7, 5.9, 15.76], [4.0, 9.27, 17.06], [5.55, 7.8, 18.26], [7.07, 6.34, 19.42], [0.88, 4.87, 20.58], [3.23, 8.21, 21.76], [4.74, 6.75, 22.94], [6.24, 5.32, 24.15], [8.59, 8.68, 25.3], [1.46, 2.06, 3.28], [3.84, 4.24, 3.69], [6.16, 2.62, 3.73], [8.48, 4.72, 4.02], [5.31, 0.24, 5.64], [7.64, 2.4, 5.97], [2.32, 0.77, 6.09], [4.65, 2.92, 6.38], [2.3, 3.18, 8.0], [3.8, 0.53, 8.33], [6.98, 3.73, 8.38], [0.81, 1.08, 8.79], [6.13, 1.3, 10.31], [0.78, 3.5, 10.88], [3.17, 1.85, 10.78], [5.52, 4.07, 11.02], [3.16, 4.22, 12.65], [7.97, 4.6, 13.1], [4.86, 1.62, 13.04], [3.28, 0.7, 15.08], [1.8, 3.47, 15.16], [6.12, 0.2, 15.48], [4.74, 2.89, 15.73], [7.06, 2.65, 17.26], [4.64, 0.53, 17.68], [2.3, 2.13, 17.63], [0.01, 0.02, 18.0], [3.22, 4.54, 19.61], [0.89, 2.4, 19.91], [6.21, 4.0, 20.09], [3.87, 1.85, 20.38], [6.23, 1.63, 21.98], [4.73, 4.28, 22.34], [1.55, 1.08, 22.37], [7.72, 3.76, 22.74], [2.4, 3.48, 24.3], [7.74, 1.39, 24.59], [5.36, 2.99, 24.8], [3.06, 0.79, 25.08], [2.31, 6.87, 3.28], [4.69, 9.04, 3.69], [7.0, 7.42, 3.72], [9.33, 9.53, 4.03], [6.15, 5.05, 5.65], [8.48, 7.2, 5.96], [3.17, 5.57, 6.09], [5.5, 7.73, 6.38], [3.15, 8.02, 8.0], [4.66, 5.36, 8.33], [7.87, 8.51, 8.49], [1.68, 5.87, 8.71], [7.05, 6.22, 10.35], [1.67, 8.32, 10.57], [4.03, 6.68, 10.77], [6.33, 8.78, 11.11], [4.04, 8.99, 12.71], [8.34, 7.28, 13.41], [5.68, 6.52, 12.97], [2.41, 6.82, 13.29], [4.12, 5.55, 15.04], [2.48, 8.33, 15.43], [6.95, 5.1, 15.52], [5.6, 7.71, 15.72], [7.89, 7.44, 17.22], [5.5, 5.33, 17.72], [3.2, 6.91, 17.71], [0.87, 4.79, 18.0], [4.05, 9.35, 19.61], [1.73, 7.19, 19.95], [7.06, 8.81, 20.06], [4.72, 6.66, 20.39], [7.08, 6.43, 21.98], [5.59, 9.08, 22.32], [2.4, 5.88, 22.37], [8.57, 8.57, 22.73], [3.25, 8.28, 24.3], [8.58, 6.2, 24.6], [6.2, 7.79, 24.8], [3.91, 5.59, 25.08]], "top_of_the_easiest_route_A": [[1.46, 2.08, 0.71], [7.63, 3.55, 1.82], [1.59, 2.34, 26.37], [3.09, 0.71, 27.65], [2.31, 6.88, 0.71], [8.48, 8.35, 1.82], [2.43, 7.14, 26.37], [3.93, 5.51, 27.65], [5.3, 4.05, 1.02], [6.82, 1.18, 1.32], [2.38, 4.43, 1.5], [3.8, 1.88, 1.7], [5.43, 0.67, 26.75], [0.71, 0.08, 27.03], [3.82, 3.08, 27.09], [7.02, 2.82, 27.39], [6.14, 8.85, 1.02], [7.67, 5.98, 1.32], [3.22, 9.23, 1.5], [4.64, 6.68, 1.7], [6.27, 5.47, 26.75], [1.55, 4.88, 27.03], [4.67, 7.88, 27.09], [7.87, 7.62, 27.39], [5.32, 0.3, 3.06], [3.81, 1.77, 4.24], [2.3, 3.23, 5.41], [8.49, 4.72, 6.57], [6.15, 1.39, 7.73], [4.64, 2.86, 8.89], [3.16, 4.31, 10.1], [0.83, 0.98, 11.31], [6.98, 2.52, 12.32], [5.49, 4.06, 13.61], [7.06, 2.55, 14.76], [0.9, 1.23, 15.86], [3.17, 4.43, 17.1], [4.72, 2.97, 18.28], [6.24, 1.53, 19.43], [0.05, 0.08, 20.62], [2.4, 3.41, 21.78], [3.91, 1.95, 22.96], [5.4, 0.52, 24.17], [7.75, 3.89, 25.31], [6.17, 5.1, 3.06], [4.65, 6.57, 4.24], [3.14, 8.03, 5.41], [9.34, 9.51, 6.56], [6.99, 6.19, 7.74], [5.48, 7.66, 8.91], [3.99, 9.11, 10.12], [1.65, 5.78, 11.23], [7.8, 7.32, 12.28], [6.31, 8.89, 13.6], [7.71, 7.17, 14.69], [1.85, 6.06, 15.91], [4.07, 9.3, 17.11], [5.58, 7.83, 18.3], [7.08, 6.34, 19.48], [0.9, 4.88, 20.64], [3.24, 8.22, 21.79], [4.75, 6.76, 22.96], [6.24, 5.32, 24.16], [8.59, 8.69, 25.31], [1.46, 2.06, 3.27], [3.85, 4.24, 3.68], [6.16, 2.62, 3.71], [8.48, 4.72, 4.01], [5.3, 0.24, 5.62], [7.65, 2.39, 5.94], [2.32, 0.76, 6.07], [4.65, 2.92, 6.35], [2.3, 3.17, 7.96], [3.8, 0.53, 8.31], [6.98, 3.72, 8.36], [0.81, 1.04, 8.72], [6.14, 1.35, 10.26], [0.83, 3.44, 10.57], [3.19, 1.84, 10.77], [5.48, 4.03, 11.04], [3.12, 4.16, 12.65], [7.91, 4.8, 13.09], [4.7, 1.72, 13.03], [1.5, 2.17, 13.49], [3.23, 0.73, 15.06], [0.34, 4.27, 15.6], [4.72, 2.87, 15.75], [7.08, 2.65, 17.3], [4.84, 0.49, 17.56], [2.37, 2.14, 17.75], [0.05, 0.0, 18.07], [3.26, 4.54, 19.66], [0.89, 2.4, 20.0], [6.23, 4.0, 20.11], [3.89, 1.86, 20.4], [6.25, 1.64, 22.01], [4.75, 4.28, 22.35], [1.56, 1.09, 22.41], [7.73, 3.77, 22.76], [2.41, 3.49, 24.32], [7.74, 1.4, 24.61], [5.36, 3.0, 24.81], [3.07, 0.79, 25.09], [2.3, 6.86, 3.27], [4.69, 9.04, 3.68], [7.0, 7.42, 3.71], [9.32, 9.52, 4.01], [6.14, 5.04, 5.62], [8.49, 7.19, 5.94], [3.16, 5.56, 6.07], [5.49, 7.72, 6.36], [3.14, 7.98, 7.97], [4.65, 5.33, 8.3], [7.83, 8.52, 8.37], [1.66, 5.84, 8.69], [6.99, 6.13, 10.27], [1.66, 8.28, 10.58], [4.03, 6.64, 10.77], [6.32, 8.85, 11.03], [3.96, 8.99, 12.7], [8.65, 9.63, 12.96], [5.57, 6.51, 13.07], [2.4, 6.77, 13.35], [4.08, 5.46, 15.08], [2.56, 8.39, 15.4], [6.93, 4.98, 15.62], [5.52, 7.68, 15.75], [7.84, 7.38, 17.33], [5.49, 5.33, 17.78], [3.24, 6.95, 17.79], [0.93, 4.8, 18.13], [4.08, 9.36, 19.66], [1.74, 7.2, 19.99], [7.07, 8.82, 20.1], [4.73, 6.68, 20.41], [7.1, 6.44, 22.02], [5.59, 9.09, 22.35], [2.41, 5.89, 22.41], [8.58, 8.58, 22.76], [3.26, 8.29, 24.32], [8.58, 6.2, 24.61], [6.21, 7.8, 24.82], [3.91, 5.6, 25.09]]}, "run_times": ["search for forms and paths on the learned potential PET-MAD (143 atoms): 5,747 s on 16 vCPUs (AMD EPYC).", "r²SCAN relaxations of forms, paths and saddles in the DFT code, 31 runs (95 to 143 atoms): 117 to 701 s each on 8 vCPUs (AMD EPYC, Intel Xeon).", "search for forms and paths on the learned potential PET-MAD, 7 runs (95 to 143 atoms): 3 to 1,083 s each on 8 vCPUs (AMD EPYC, Intel Xeon).", "r²SCAN single point, with a search for lower electronic states, in the DFT code, 14 runs (143 to 144 atoms): 28 to 32 s each on one H200.", "PBEsol stresses of the perfect crystal, for its lattice, in the DFT code (6 atoms): 51 s on 16 vCPUs (AMD EPYC).", "PBEsol single point, with a search for lower electronic states, in the DFT code, 4 runs (143 to 144 atoms): 15 to 16 s each on one H200.", "RPBE stresses of the perfect crystal, for its lattice, in the DFT code (6 atoms): 49 s on 16 vCPUs (AMD EPYC).", "RPBE single point, with a search for lower electronic states, in the DFT code, 4 runs (143 to 144 atoms): 16 to 20 s each on one H200.", "r²SCAN single point, with a search for lower electronic states, in the DFT code, 10 runs (95 to 96 atoms): 247 to 417 s each on 8 vCPUs (AMD EPYC).", "PBEsol single point, with a search for lower electronic states, in the DFT code, 4 runs (95 to 96 atoms): 120 to 219 s each on 8 vCPUs (AMD EPYC).", "RPBE single point, with a search for lower electronic states, in the DFT code, 4 runs (95 to 96 atoms): 129 to 164 s each on 8 vCPUs (AMD EPYC)."]}